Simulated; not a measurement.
{"formula": "Ge(PO4)F", "space_group": "Pnma", "property": "phonon spectrum", "method": {"name": "harmonic phonons by finite displacements in r²SCAN", "program": "The DFT code for the forces and phonopy 4.13 for the interpolation, with our own scripts for the force constants and sums", "known_error": "In our tests of r²SCAN on insulators without moments, the highest optical frequency at Γ, without any longitudinal shift, was typically 1.3% from the measured one (91 crystals) and the entropy at 298 K 1.2% (62), with nine in ten within about 6 and 4%, but one soft polar mode was 30% too low."}, "notes": ["The force constants are from frozen waves at 8 distinct wavevectors, on a superlattice that is at least 12 Å across.", "The LO–TO splitting is from Born charges and ε∞ found by perturbation theory with r²SCAN.", "The optical frequencies at Γ are without the shift of the longitudinal modes.", "The sums over the modes are given whether or not the crystal survives to each temperature, and leave out anharmonicity and thermal expansion.", "An instability between the calculated wavevectors could be missed, as could a weak one to a uniform strain.", "The Debye temperature is that of a Debye spectrum with the same mean frequency, and can lie far from the usual one, which rests on the sound waves.", "The dispersion's lines are in the reciprocal axes of the conventional cell, and run from Γ up to the wave that doubles the primitive cell. A point with * is interpolated, which is least sure for the lowest branches, and can make a real mode imaginary. At ζ = 0 the longitudinal modes have their shift for that direction.", "Wavevectors q are in the reciprocal axes of the conventional cell.", "The remaining notes are on the crystal's structure and ground state.", "The gap in r²SCAN is typically 20 to 30% too narrow, by our tests."], "structure": {"cell": {"a": 7.194, "b": 6.029, "c": 7.07}, "sites": [["Ge", "4c", 0.127, 0.25, 0.2471], ["P", "4c", 0.3718, 0.25, 0.6191], ["O", "4c", 0.0514, 0.25, 0.9986], ["O", "4c", 0.1985, 0.25, 0.4945], ["O", "8d", 0.13, 0.5514, 0.2538], ["F", "4c", 0.3785, 0.25, 0.1622]], "relaxed_in": "r²SCAN", "starting_structure": "a guess, made by putting other elements into another crystal's structure, and relaxing or resizing it with learned potentials"}, "values": {"has_imaginary_modes": false, "highest_frequency_cm-1": 1224, "optical_frequencies_at_gamma_cm-1": [71, 105, 108, 116, 118, 151, 155, 171, 175, 176, 177, 185, 199, 200, 208, 210, 238, 251, 255, 255, 274, 283, 285, 293, 295, 301, 301, 301, 308, 316, 320, 322, 331, 337, 375, 381, 394, 395, 400, 404, 416, 446, 469, 475, 482, 486, 489, 492, 492, 506, 510, 515, 517, 565, 575, 578, 592, 623, 627, 629, 635, 641, 642, 646, 660, 1018, 1036, 1051, 1064, 1068, 1068, 1069, 1070, 1073, 1074, 1078, 1080, 1114, 1155, 1187, 1210], "highest_longitudinal_frequency_at_gamma_cm-1": 1224, "frequencies_at_zone_boundary_cm-1": {"q = (1/2, 0, 1/2)": [54, 54, 96, 96, 101, 101, 138, 138, 163, 163, 174, 174, 188, 188, 201, 201, 202, 202, 225, 225, 242, 242, 251, 251, 291, 291, 295, 295, 299, 299, 313, 313, 349, 349, 353, 353, 369, 369, 372, 372, 376, 376, 387, 387, 461, 461, 476, 476, 485, 485, 500, 500, 512, 512, 516, 516, 571, 571, 584, 584, 629, 629, 632, 632, 654, 654, 655, 655, 1034, 1034, 1065, 1065, 1070, 1070, 1071, 1071, 1074, 1074, 1080, 1080, 1152, 1152, 1214, 1214], "q = (0, 0, 1/2)": [75, 75, 84, 84, 94, 94, 118, 118, 137, 137, 155, 155, 174, 174, 192, 192, 212, 212, 241, 241, 253, 253, 261, 261, 274, 274, 288, 288, 298, 298, 307, 307, 319, 319, 341, 341, 366, 366, 388, 388, 394, 394, 419, 419, 462, 462, 474, 474, 490, 490, 500, 500, 502, 502, 534, 534, 568, 568, 587, 587, 601, 601, 636, 636, 643, 643, 672, 672, 1028, 1028, 1056, 1056, 1068, 1068, 1074, 1074, 1077, 1077, 1099, 1099, 1149, 1149, 1222, 1222], "q = (0, 1/2, 1/2)": [76, 76, 89, 89, 109, 109, 166, 166, 181, 181, 188, 188, 193, 193, 212, 212, 230, 230, 237, 237, 240, 240, 248, 248, 298, 298, 299, 299, 306, 306, 317, 317, 336, 336, 351, 351, 361, 361, 380, 380, 407, 407, 413, 413, 428, 428, 439, 439, 487, 487, 492, 492, 504, 504, 517, 517, 528, 528, 546, 546, 603, 603, 660, 660, 664, 664, 668, 668, 999, 999, 1023, 1023, 1078, 1078, 1081, 1081, 1096, 1096, 1108, 1108, 1172, 1172, 1221, 1221], "q = (1/2, 0, 0)": [82, 82, 90, 90, 111, 111, 124, 124, 156, 156, 163, 163, 169, 169, 189, 189, 224, 224, 233, 233, 240, 240, 263, 263, 281, 281, 283, 283, 296, 296, 319, 319, 352, 352, 366, 366, 368, 368, 369, 369, 390, 390, 393, 393, 456, 456, 477, 477, 491, 491, 502, 502, 518, 518, 528, 528, 570, 570, 585, 585, 612, 612, 623, 623, 653, 653, 666, 666, 1025, 1025, 1055, 1055, 1068, 1068, 1072, 1072, 1074, 1074, 1102, 1102, 1162, 1162, 1200, 1200], "q = (0, 1/2, 0)": [85, 85, 114, 114, 133, 133, 148, 148, 169, 169, 177, 177, 199, 199, 208, 208, 217, 217, 231, 231, 242, 242, 271, 271, 294, 294, 301, 301, 308, 308, 327, 327, 330, 330, 349, 349, 371, 371, 373, 373, 400, 400, 415, 415, 427, 427, 443, 443, 486, 486, 491, 491, 502, 502, 518, 518, 524, 524, 539, 539, 634, 634, 640, 640, 657, 657, 671, 671, 1000, 1000, 1035, 1035, 1074, 1074, 1077, 1077, 1102, 1102, 1109, 1109, 1176, 1176, 1216, 1216], "q = (1/2, 1/2, 1/2)": [108, 108, 108, 108, 154, 154, 154, 154, 180, 180, 180, 180, 203, 203, 203, 203, 224, 224, 224, 224, 246, 246, 246, 246, 300, 300, 300, 300, 330, 330, 330, 330, 356, 356, 356, 356, 363, 363, 363, 363, 399, 399, 399, 399, 423, 423, 423, 423, 488, 488, 488, 488, 509, 509, 509, 509, 530, 530, 530, 530, 644, 644, 644, 644, 663, 663, 663, 663, 1016, 1016, 1016, 1016, 1070, 1070, 1070, 1070, 1105, 1105, 1105, 1105, 1196, 1196, 1196, 1196], "q = (1/2, 1/2, 0)": [119, 119, 119, 119, 151, 151, 151, 151, 178, 178, 178, 178, 203, 203, 203, 203, 230, 230, 230, 230, 246, 246, 246, 246, 291, 291, 291, 291, 323, 323, 323, 323, 351, 351, 351, 351, 378, 378, 378, 378, 402, 402, 402, 402, 422, 422, 422, 422, 489, 489, 489, 489, 513, 513, 513, 513, 531, 531, 531, 531, 625, 625, 625, 625, 674, 674, 674, 674, 1009, 1009, 1009, 1009, 1083, 1083, 1083, 1083, 1104, 1104, 1104, 1104, 1194, 1194, 1194, 1194]}, "dispersion_cm-1": {"(ζ, 0, 0)": {"ζ = 0": [0, 0, 0, 71, 105, 108, 116, 117, 155, 158, 171, 175, 176, 177, 185, 199, 200, 208, 238, 251, 255, 255, 258, 274, 283, 285, 293, 295, 301, 301, 302, 308, 317, 322, 331, 337, 375, 378, 381, 394, 395, 399, 404, 416, 446, 469, 475, 482, 489, 492, 492, 506, 507, 515, 517, 549, 565, 575, 578, 592, 623, 629, 634, 635, 641, 642, 656, 660, 1018, 1036, 1051, 1065, 1068, 1068, 1069, 1070, 1073, 1078, 1080, 1114, 1155, 1166, 1187, 1216], "ζ = 1/4*": [44, 49, 83, 84, 111, 115, 117, 126, 151, 153, 155, 162, 165, 192, 194, 195, 205, 219, 231, 243, 248, 253, 258, 272, 279, 282, 283, 290, 295, 299, 319, 320, 327, 333, 339, 349, 370, 382, 385, 387, 389, 393, 399, 405, 449, 465, 474, 486, 489, 490, 496, 505, 512, 514, 519, 543, 567, 574, 580, 589, 619, 620, 622, 630, 648, 651, 660, 665, 1020, 1032, 1053, 1060, 1067, 1069, 1070, 1071, 1072, 1077, 1088, 1111, 1157, 1165, 1191, 1211], "ζ = 1/2": [82, 82, 90, 90, 111, 111, 124, 124, 156, 156, 163, 163, 169, 169, 189, 189, 224, 224, 233, 233, 240, 240, 263, 263, 281, 281, 283, 283, 296, 296, 319, 319, 352, 352, 366, 366, 368, 368, 369, 369, 390, 390, 393, 393, 456, 456, 477, 477, 491, 491, 502, 502, 518, 518, 528, 528, 570, 570, 585, 585, 612, 612, 623, 623, 653, 653, 666, 666, 1025, 1025, 1055, 1055, 1068, 1068, 1072, 1072, 1074, 1074, 1102, 1102, 1162, 1162, 1200, 1200]}, "(0, ζ, 0)": {"ζ = 0": [0, 0, 0, 71, 105, 108, 116, 117, 151, 155, 171, 175, 176, 177, 185, 199, 201, 208, 210, 238, 251, 255, 255, 274, 283, 285, 295, 301, 301, 301, 308, 316, 320, 322, 330, 331, 364, 375, 381, 394, 395, 399, 404, 416, 446, 475, 482, 486, 489, 492, 492, 506, 510, 515, 517, 519, 565, 578, 581, 592, 623, 627, 629, 635, 641, 642, 646, 660, 1018, 1036, 1051, 1064, 1068, 1068, 1070, 1073, 1074, 1078, 1080, 1114, 1155, 1187, 1210, 1221], "ζ = 1/4*": [51, 57, 99, 114, 127, 128, 148, 150, 150, 156, 163, 166, 167, 191, 196, 207, 209, 220, 221, 246, 246, 246, 248, 273, 275, 285, 298, 300, 306, 308, 316, 317, 322, 326, 328, 350, 362, 377, 380, 382, 393, 403, 415, 417, 439, 455, 471, 482, 486, 490, 491, 495, 507, 508, 516, 518, 533, 543, 556, 563, 632, 634, 636, 640, 648, 651, 656, 670, 1013, 1019, 1022, 1055, 1066, 1072, 1079, 1079, 1084, 1094, 1101, 1112, 1164, 1183, 1212, 1220], "ζ = 1/2": [85, 85, 114, 114, 133, 133, 148, 148, 169, 169, 177, 177, 199, 199, 208, 208, 217, 217, 231, 231, 242, 242, 271, 271, 294, 294, 301, 301, 308, 308, 327, 327, 330, 330, 349, 349, 371, 371, 373, 373, 400, 400, 415, 415, 427, 427, 443, 443, 486, 486, 491, 491, 502, 502, 518, 518, 524, 524, 539, 539, 634, 634, 640, 640, 657, 657, 671, 671, 1000, 1000, 1035, 1035, 1074, 1074, 1077, 1077, 1102, 1102, 1109, 1109, 1176, 1176, 1216, 1216]}, "(0, 0, ζ)": {"ζ = 0": [0, 0, 0, 71, 105, 108, 116, 117, 151, 155, 171, 175, 176, 177, 185, 199, 200, 208, 210, 239, 251, 255, 255, 274, 283, 285, 293, 296, 301, 301, 301, 308, 316, 320, 322, 331, 337, 375, 381, 395, 399, 402, 416, 446, 446, 469, 475, 484, 486, 489, 492, 492, 506, 510, 515, 552, 565, 575, 578, 592, 623, 627, 631, 635, 641, 646, 647, 660, 1018, 1036, 1059, 1064, 1068, 1068, 1069, 1070, 1073, 1074, 1078, 1114, 1134, 1187, 1210, 1224], "ζ = 1/4*": [42, 50, 55, 69, 99, 108, 123, 136, 141, 142, 160, 161, 169, 172, 186, 204, 211, 211, 224, 239, 250, 257, 259, 268, 271, 283, 286, 297, 300, 303, 306, 306, 314, 316, 335, 336, 347, 378, 384, 389, 396, 399, 413, 437, 452, 468, 474, 479, 488, 491, 495, 495, 505, 507, 521, 547, 566, 572, 582, 590, 611, 612, 628, 633, 643, 654, 662, 664, 1022, 1034, 1057, 1059, 1068, 1068, 1071, 1073, 1075, 1077, 1084, 1110, 1137, 1171, 1218, 1224], "ζ = 1/2": [75, 75, 84, 84, 94, 94, 118, 118, 137, 137, 155, 155, 174, 174, 192, 192, 212, 212, 241, 241, 253, 253, 261, 261, 274, 274, 288, 288, 298, 298, 307, 307, 319, 319, 341, 341, 366, 366, 388, 388, 394, 394, 419, 419, 462, 462, 474, 474, 490, 490, 500, 500, 502, 502, 534, 534, 568, 568, 587, 587, 601, 601, 636, 636, 643, 643, 672, 672, 1028, 1028, 1056, 1056, 1068, 1068, 1074, 1074, 1077, 1077, 1099, 1099, 1149, 1149, 1222, 1222]}}, "density_of_states": {"bin_width_cm-1": 100, "percent_of_modes": [3, 14, 16, 16, 12, 10, 10, 0, 0, 0, 12, 5, 2]}, "mean_frequency_cm-1": 498, "mean_frequency_by_element_cm-1": {"Ge": 293, "P": 664, "O": 548, "F": 339}, "debye_temperature_of_the_mean_frequency_K": 956, "widest_gap_cm-1": 323, "branch_groups": [{"branches": 60, "range_cm-1": [0, 592], "kinetic_energy_percent": {"O": 52, "F": 20, "Ge": 19}}, {"branches": 8, "range_cm-1": [601, 676], "kinetic_energy_percent": {"O": 61, "P": 30}}, {"branches": 12, "range_cm-1": [999, 1114], "kinetic_energy_percent": {"O": 75, "P": 24}}, {"branches": 4, "range_cm-1": [1134, 1224], "kinetic_energy_percent": {"O": 67, "P": 31}}], "zero_point_energy_meV_per_atom": 92.7, "vibrational_free_energy_meV_per_atom": {"50 K": 93, "100 K": 92, "200 K": 86, "298 K": 73, "600 K": 5, "1000 K": -137}, "vibrational_entropy_J_per_K_mol_atoms": {"50 K": 0.6, "100 K": 3.0, "200 K": 9.1, "298 K": 14.7, "600 K": 28.1, "1000 K": 39.7}, "isochoric_heat_capacity_J_per_K_mol_atoms": {"50 K": 1.6, "100 K": 5.6, "200 K": 12.2, "298 K": 16.2, "600 K": 21.5, "1000 K": 23.5}, "isochoric_specific_heat_at_298_K_J_per_g_K": 0.608, "mean_on_site_force_constant_N_per_m": {"Ge": 484, "P": 1036, "O": 396, "F": 150}, "rms_displacement_along_one_axis_at_298_K_Å": {"Ge": 0.061, "P": 0.06, "O": 0.087, "F": 0.089}, "rms_displacement_along_one_axis_at_0_K_Å": {"Ge": 0.034, "P": 0.037, "O": 0.056, "F": 0.057}, "rms_displacement_by_axis_at_298_K_Å": {"Ge": {"a": 0.059, "b": 0.057, "c": 0.066}, "P": {"a": 0.066, "b": 0.054, "c": 0.06}, "O": {"a": 0.094, "b": 0.087, "c": 0.078}, "F": {"a": 0.064, "b": 0.109, "c": 0.087}}}, "ground_state": {"method": "r²SCAN", "program": "dft", "energy_above_hull_meV_per_atom": 0, "magnetic_order": "none"}, "notes_on_the_results": {"notes": ["The zone's boundary is listed only where a wave doubles the cell. The softest mode there has 43% of its kinetic energy on O, 34% on Ge, 14% on F and 10% on P, and moves the atoms mostly along b."]}, "run_times": {"this_property": ["r²SCAN single point, 27 runs (28 atoms, 32 k-points): 18 to 28 s each on 4 vCPUs (AMD EPYC), summing to 10 min.", "r²SCAN single point, 83 runs (56 atoms, 16 k-points): 9 to 19 s each on 16 vCPUs (AMD EPYC), summing to 20 min.", "r²SCAN DFPT permittivity and Born charges with their ground state (28 atoms, 36 k-points, further k-points of its own for the field's response): 19 s on 16 vCPUs (AMD EPYC).", "phonopy, phonon spectrum and thermal properties from given force constants (28 atoms): 5 s on 4 vCPUs (AMD EPYC).", "phonopy, phonon density of states from given force constants (28 atoms): 2 s on 4 vCPUs (AMD EPYC).", "phonopy, phonon dispersion from given force constants (28 atoms): 2 s on 4 vCPUs (AMD EPYC).", "Together these used 6.1 vCPU-hours."]}}